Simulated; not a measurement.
{"formula": "InCm2SbO7", "space_group": "Imma", "property": "magnetic ordering temperature, exchange couplings and magnons", "method": {"name": "r²SCAN fit to collinear orders' energies, with a classical Monte Carlo", "program": "The DFT code and UppASD 6.0.2", "known_error": "Our tests had too few crystals with such spins to give its error."}, "notes": ["These values belong to the calculated collinear order, which may well not be the real one, and another order would have others.", "The couplings are from the energies of collinear orders, with the relaxed crystal held. 14 runs were made, in cells of up to 44 atoms. The k-meshes have 18 to 27 points.", "The Curie–Weiss temperature is much rougher than an ordering temperature, and can have the wrong sign where couplings compete.", "With the same couplings, quantum spins S would have mean-field and Curie–Weiss temperatures (S + 1)/S times as large as these classical ones.", "An element's sites are numbered as they come in the structure.", "The remaining notes are on the crystal's structure and ground state.", "Nearly all the compounds of Cm from which the hull is built are copies of like elements' compounds, so a missing competing phase is likelier than usual.", "The gap of an oxide of Zn, Cd, In or tetravalent Sn in r²SCAN is often half the real one.", "With spin–orbit coupling a gap in r²SCAN is usually too narrow, so it needn't be nearer the real one than the gap without.", "r²SCAN can choose the wrong magnetic order, or give one to a crystal that really has none."], "values": {"curie_temperature_K": null}, "structure": {"cell": {"a": 7.428, "b": 7.583, "c": 10.604}, "sites": [["In", "4c", 0.25, 0.25, 0.25], ["Cm", "4a", 0, 0, 0], ["Cm", "4d", 0.25, 0.25, 0.75], ["Sb", "4b", 0, 0, 0.5], ["O", "4e", 0, 0.25, 0.1504], ["O", "4e", 0, 0.25, 0.5649], ["O", "4e", 0, 0.25, 0.8724], ["O", "16j", 0.1967, 0.0277, 0.376]], "relaxed_in": "r²SCAN", "starting_structure": "a guess, made by putting other elements into another crystal's structure, with its cell estimated from like compounds, by learned potentials and a fit to DFT's volumes"}, "ground_state": {"method": "r²SCAN", "program": "dft", "energy_above_hull_meV_per_atom": 0, "magnetic_order": "ferrimagnetic"}, "notes_on_the_results": {"notes": ["Because of the f moments of Cm, none of the figures below is given as a value.", "They are fitted to E = −Σ J e·e over pairs of unit vectors, so a positive J favours parallel spins. There are 7 couplings, out to 6.5 Å, which take in those of longer bonds. Of the couplings, 1 is too small to tell from none, and taken as none. The fit misses the energies by 0.06 meV per spin, where those energies span 18 meV per spin. The spins are Cm1 7.0 and Cm2 7.0 μB, by the orders' net moments. Spin–orbit coupling is left out, and the functional describes the f moments of Cm badly, so what follows may be far from the truth.", "The chief couplings in meV, each with the first atom's number of such neighbours and how their spins lie: Cm2–Cm2 −4.67 (2 at 3.71 Å, parallel), −0.04 (4 at 6.52 Å, parallel); Cm1–Cm2 −4.26 (4 at 3.75 Å, opposed), −0.16 (4 at 6.45 Å, opposed); Cm1–Cm1 −4.01 (2 at 3.79 Å, parallel), −0.04 (4 at 6.47 Å, parallel).", "All of one atom's couplings add up to: Cm1 +9.49, Cm2 +8.16 meV. In such a sum each counts as positive where it favours this order. In the model, parallel spins lie 18 meV per spin above this order, with the structure held.", "Cooled in UppASD, the model ends in a spiral or canted state, 0.04 meV per spin below this order. That gain is 0.8% of the cooled state's energy. In that state the Cm2–Cm2 pairs at 3.71 Å that are parallel in this order have a mean cosine of −0.12, and the Cm1–Cm2 pairs at 3.75 Å that are opposed in this order have a mean cosine of −0.47. The gain is under twice what the fit misses its own energies by, so it doesn't show which state is really lower.", "In a classical Monte Carlo (UppASD) the cooled state orders at 2.3 K, against 37 K in mean field. That state isn't the collinear order that was calculated, but is nearly level with it and has no net moment either. Couplings that oppose this order cancel 50% of those that favour it. The Monte Carlo's figure is sensitive to errors in that share. The Curie–Weiss temperature is −103 K for these classical spins.", "The remaining notes are on the crystal's structure and ground state.", "Its opposed Cm moments are equal, as in an antiferromagnet, and it counts as ferrimagnetic only because no symmetry relates their sites."]}, "run_times": {"this_property": ["r²SCAN single point, 4 runs (22 atoms, 3×3×3 k-mesh, spin-polarised): 52 to 94 s each on 4 vCPUs (Intel Xeon), summing to 4.7 min.", "r²SCAN single point, 10 runs (spin-polarised): from 12 s (22 atoms, 3×3×3 k-mesh) to 95 s (44 atoms, 18 k-points) on 16 vCPUs, summing to 8.7 min.", "UppASD, classical Heisenberg Monte Carlo temperature scan with the model's ground state (4 spins and 28 couplings per cell, supercells of some thousands of spins): 19 s on 16 vCPUs (Intel Xeon).", "Together these used 2.7 vCPU-hours."]}}